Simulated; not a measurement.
{"series": "Local modes of Ti_Hf–H_i in hafnon, HfSiO₄, by charge", "what_changes": "the charge", "about": "These values are gathered from the members' own records, and the series may have further members that aren't given here. A pair of members is compared in the methods that have both. The methods disagree on it if two put it in opposite orders, each by more than any stated margin, and it's otherwise too close to tell if one is within that margin. Signs are counted likewise. A percentage is null where the mean size is within the margin. Agreement between methods doesn't show that they're right.", "quantities": [{"quantity": "the harmonic wavenumber of the highest local vibrational mode of the defect's light atoms and their neighbours, in cm⁻¹", "methods_and_checks": ["Plane-wave PAW DFT in VASP, by finite displacements, in cells of 64 to 224 sites. Each method relaxes the defect itself, on one fixed lattice. A mode counts as local only outside the host's phonon bands, so a defect with none may still vibrate faster than one whose mode lies in a gap between them. Another method's value is for the mode that is highest in r²SCAN, though it may not be that method's own highest. It's r²SCAN's value times their ratio, which may be from a smaller cell or fewer k-points. A small v is a vacancy. For modes of H, r²SCAN passed a check against 43 measured lines, mostly stretches, in Si, Ge, III–V and II–VI compounds and oxides. Taking the anharmonic fundamental where one is given, it was 3.3% off on average and 12% at worst, and its changes between defects in one host were 15% off, with the right sign in all 61 that were over 3%. Ten of those stretches have only a harmonic value, which was 5% too high on average. With the same anharmonic shifts, HSE06 was about 4% off (mostly too high), PBEsol 6% (mostly too low) and RPBE 3%."], "members": [{"member": "0", "note": "In r²SCAN it lies 204% above the host's phonon bands. The light atom with the largest share is H (94%), which is nearest to O at 0.99 Å.", "r²SCAN": 3400.0, "HSE06": 3469.0, "PBEsol": 3155.0, "RPBE": 3286.0}, {"member": "+1", "note": "In r²SCAN it lies 202% above the host's phonon bands. The light atom with the largest share is H (94%), which is nearest to O at 0.99 Å.", "r²SCAN": 3369.0, "HSE06": 3444.0, "PBEsol": 3097.0, "RPBE": 3239.0}], "agreement": {"margin": 10.0, "all methods": {"on_each_member's_sign": {"agree": 2, "disagree": 0}, "on_each_pair's_order": {"agree": 1, "disagree": 0}}, "HSE06 against r²SCAN": {"on_each_member's_sign": {"agree": 2, "disagree": 0}, "on_each_pair's_order": {"agree": 1, "disagree": 0}, "mean_difference": 72.0, "mean_absolute_difference_as_percent_of_the_mean_size": 2.1, "mean_absolute_difference_in_changes_between_members_as_percent_of_their_mean_size": 19.4}, "PBEsol against r²SCAN": {"on_each_member's_sign": {"agree": 2, "disagree": 0}, "on_each_pair's_order": {"agree": 1, "disagree": 0}, "mean_difference": -258.0, "mean_absolute_difference_as_percent_of_the_mean_size": 7.6, "mean_absolute_difference_in_changes_between_members_as_percent_of_their_mean_size": 87.1}, "RPBE against r²SCAN": {"on_each_member's_sign": {"agree": 2, "disagree": 0}, "on_each_pair's_order": {"agree": 1, "disagree": 0}, "mean_difference": -122.0, "mean_absolute_difference_as_percent_of_the_mean_size": 3.6, "mean_absolute_difference_in_changes_between_members_as_percent_of_their_mean_size": 51.6}}}]}